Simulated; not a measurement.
{"material": "Cmcm ZrSi₂(001) on Fm-3m Mg₂Si(111)", "family": "metals on semiconductors and insulators", "design": {"substrate": "Mg2Si", "film": "ZrSi2", "fit": 1}, "method": "One abrupt interface between two stoichiometric slabs in vacuum, at 0 K, with the film strained to the substrate. Indices are on the axes of each space group's standard setting. Each crystal was relaxed beforehand in r²SCAN+rVV10 in VASP. The learned potential PET-MAD ranked its faces and endings, and with D3 chose the arrangement, and but for magnetic metals and some other magnets set the film's thinning and inner displacements and each slab's far face, which DFT holds as they are. r²SCAN+rVV10 in our DFT code (PAW, 480 eV, dipole correction) relaxed up to 6 Å on each side of the interface, and the same atoms of each slab alone, for up to three pairs of endings. The values are those of the pair with the highest work of separation less the cost of its two cuts, which is the potential's less what the bare slabs gain in DFT. Band edges are those of the unstrained bulk crystals in HSE06, plus any spin–orbit shift from r²SCAN in VASP, lined up by the atoms' potentials in each slab's middle, and followed to the interface along any field there.", "check_against_measurements": {"summary": "The barriers were compared with published measurements on 249 pairs, whatever face was measured and with a pair's two barriers related by its measured gap, and were 0.45 eV off for electrons and 0.53 for holes (root mean square), with the largest misses on wide gaps. Their differences between two substrates under one metal beat predicting none, though for electrons only narrowly without the gaps of over 5 eV, but those between two metals on one substrate didn't: they were 0.44 eV off against 0.38, though 70% of those measured at 0.2 eV or more had the right sign. The works were compared with those of 62 pairs, mostly from liquid drops on ceramics or glass and then raised by 28% (the median by which the solid metals' calculated surface energies exceed their liquids' measured surface tensions), and were 0.76 J/m² too high on average, most of all on nitrides, SiC and diamond, and their differences were worse than predicting none (1.04 against 0.54 J/m²). The dipole is unchecked. Where two metals' barriers were calculated to differ by 0.65 eV or more, the measured difference was typically a third of that, so a ranking of metals is the calculation's, and may not hold in real contacts. The 25 electron barriers that were calculated at 0.6 eV or less, with 1.5 eV or more for holes, were 0.5 eV too low on average. About a fifth of the library was added after this comparison: most of its magnets, ordered alloys and semimetals, every crystal of over 24 atoms, and those with Pr, Nd or a noble gas. Eleven electron barriers with those metals, seven of them Cr's, were then 0.77 eV off, or 0.43 without Cr on BN, which was 2.2 eV too low. Three more were stopped unfinished.", "properties": {"electron barrier": {"bar": "missed, with an error in a change of substrate of 0.63 eV, against a bar of 0.40 and 1.31 for predicting no change", "least_change_taken_as_resolved": "0.65 eV"}, "hole barrier": {"bar": "missed, with an error in a change of substrate of 0.80 eV, against a bar of 0.40 and 1.71 for predicting no change", "least_change_taken_as_resolved": "0.8 eV"}}, "failed": {"a barrier's change between two metals on one substrate": "an error of 0.44 eV, against a bar of 0.40 and 0.38 for predicting no change", "work of separation": "an error in a change of 1.04 J/m², against a bar of 0.45 and 0.54 for predicting no change"}}, "known_limit": "Against measurements of liquid metals on crystals with a gap, this method's works of separation did worse than predicting no change. They are those of ideal, clean faces, and can be many times the measured ones, above all on diamond, SiC and nitrides. Our DFT code often warns that a k-mesh, which is shifted off Γ, lacks the crystal's symmetry. For 107 bulk crystals with that warning, the HSE06 gaps were within 0.1 eV of VASP's. Its effect on the slabs is untested.", "warnings": ["Nothing tests how far the two crystals would react in time, or whether this interface could be grown. Other faces, endings or oxygen contents can give very different values."], "caution": "Some of these results are doubtful; see the notes after them.", "substrate": {"formula": "Mg2Si", "space_group": "Fm-3m", "lattice_lengths_A": [6.322, 6.322, 6.322], "face": "(111)", "cells_in_the_ending": 1, "outer_planes_before_relaxing": "Mg, Si at 0.9 Å, Mg at 1.8 Å", "on_the_relaxed_bare_face": "each element's outermost atom lies at a depth of 0.0 Å for Mg and 0.7 Å for Si", "hse06_gap_eV": 0.54, "r2scan_rvv10_gap_without_spin_orbit_coupling_eV": 0.4, "spin_orbit_coupling_included": false, "bare_ionisation_energy_eV": 3.44, "bare_electron_affinity_eV": 2.9}, "film": {"formula": "ZrSi2", "space_group": "Cmcm", "lattice_lengths_A": [3.682, 14.811, 3.664], "face": "(001)", "cells_in_the_ending": 1, "outer_planes_before_relaxing": "ZrSi₂, ZrSi₂ at 1.8 Å", "on_the_relaxed_bare_face": "each element's outermost atom lies at a depth of 0.0 Å for Si and 0.3 Å for Zr", "note": "The lattice lengths are the unstrained crystal's, and the bare levels the strained film's.", "bare_work_function_eV": 4.53}, "fit": "5 cells of ZrSi₂(001) on 8 of Mg₂Si(111), with [5-10] along [2-31], in 138.4 Å² and 273 atoms; the film is strained by +4.5% and −2.9% in the plane and −0.1% along its normal", "values": {"electron_barrier_eV": 0.4, "hole_barrier_eV": 0.14, "work_of_separation_J_per_m2": 1.17, "shortest_distance_across_A": 2.55, "interface_dipole_eV": 1.23}, "standard_errors": {"electron_barrier_eV": 0.2, "hole_barrier_eV": 0.2, "interface_dipole_eV": 0.2}, "definitions": {"electron_barrier_eV": "The substrate's conduction edge less the Fermi level.", "hole_barrier_eV": "The Fermi level less the substrate's valence edge.", "work_of_separation_J_per_m2": "The energy to part the interface into two relaxed slabs, with the film still strained.", "shortest_distance_across_A": "The shortest distance between an atom of the substrate and one of the film.", "interface_dipole_eV": "How far joining raises the film's levels against the substrate's, from where a common vacuum level puts them.", "standard_errors": "Rough allowances for tied endings, a field in a slab, charge in r²SCAN's bands or a semimetal's gap on the k-mesh. They aren't statistical, and leave out the method's own error."}, "search": ["the learned potential PET-MAD, with D3's dispersion, relaxed 32 placings, and has a work of separation of 1.45 J/m² for this one", "Mg₂Si ends, before relaxing and in one cell of its face, in Mg, Si at 0.9 Å, Mg at 1.8 Å", "ZrSi₂ ends, before relaxing and in one cell of its face, in ZrSi₂, ZrSi₂ at 1.8 Å"], "other_endings": [], "bonding": "shortest distance across 2.55 Å (Si–Mg, the film's atom first); contacts within 1.17 times their covalent radii and 0.7 Å of both atoms' shortest: Si–Mg 7.2 per nm² at 2.55–2.86 Å, Zr–Si 2.9 per nm² at 2.89–3.15 Å, Zr–Mg 2.9 per nm² at 2.95–3.32 Å", "structure": {"cell_A": [[-2.235, 11.614, 0.0], [-11.175, -3.871, 0.0], [0.0, 0.0, 50.4]], "symbols": "Mg Si Mg Mg Si Mg Mg Si Mg Mg Si Mg Mg Si Mg Mg Si Mg Mg Si Mg Mg Si Mg Mg Si Mg Mg Si Mg Mg Si Mg Mg Si Mg Mg Si Mg Mg Si Mg Mg Si Mg Mg Si Mg Mg Si Mg Mg Si Mg Mg Si Mg Mg Si Mg Mg Si Mg Mg Si Mg Mg Si Mg Mg Si Mg Mg Si Mg Mg Si Mg Mg Si Mg Mg Si Mg Mg Si Mg Mg Si Mg Mg Si Mg Mg Si Mg Mg Si Mg Mg Si Mg Mg Si Mg Mg Si Mg Mg Si Mg Mg Si Mg Mg Si Mg Mg Si Mg Mg Si Mg Mg Si Mg Mg Si Mg Mg Si Mg Mg Si Mg Mg Si Mg Mg Si Mg Mg Si Mg Mg Si Mg Mg Si Mg Mg Si Mg Mg Si Mg Mg Si Mg Mg Si Mg Mg Si Mg Mg Si Mg Zr Si Si Zr Si Si Zr Si Si Zr Si Si Zr Si Si Zr Si Si Zr Si Si Zr Si Si Zr Si Si Zr Si Si Zr Si Si Zr Si Si Zr Si Si Zr Si Si Zr Si Si Zr Si Si Zr Si Si Zr Si Si Zr Si Si Zr Si Si Zr Si Si Zr Si Si Zr Si Si Zr Si Si Zr Si Si Zr Si Si Zr Si Si Zr Si Si Zr Si Si Zr Si Si Zr Si Si Zr Si Si Zr Si Si Zr Si Si Zr Si Si", "substrate_atoms": 168, "positions_from_the_learned_potential_A": [[-8.94, 2.58, 6.78], [-8.94, 0.0, 7.46], [-6.7, 1.29, 8.45], [-8.94, 0.0, 10.23], [-6.7, 1.29, 11.16], [-8.94, 2.58, 12.06], [-6.71, 1.29, 13.88], [-8.94, 2.58, 14.79], [-8.94, 0.0, 15.71], [-8.94, 2.58, 17.53], [-8.94, 0.0, 18.44], [-6.71, 1.29, 19.36], [-8.94, 0.0, 21.18], [-6.71, 1.29, 22.09], [-8.94, 2.58, 23.01], [-6.71, 1.29, 24.83], [-8.94, 2.56, 25.72], [-8.97, -0.03, 26.7], [-9.04, 2.48, 28.52], [-8.98, -0.04, 29.43], [-6.68, 1.14, 30.13], [-11.18, 6.45, 6.78], [-11.18, 3.87, 7.46], [-8.94, 5.16, 8.45], [-11.17, 3.87, 10.23], [-8.94, 5.16, 11.16], [-11.18, 6.45, 12.06], [-8.94, 5.16, 13.88], [-11.18, 6.45, 14.79], [-11.18, 3.87, 15.71], [-11.18, 6.45, 17.53], [-11.18, 3.87, 18.44], [-8.94, 5.16, 19.36], [-11.18, 3.87, 21.18], [-8.94, 5.16, 22.09], [-11.18, 6.45, 23.01], [-8.94, 5.16, 24.83], [-11.17, 6.46, 25.69], [-11.17, 3.86, 26.6], [-11.12, 6.45, 28.41], [-11.21, 3.8, 29.24], [-9.16, 5.01, 30.27], [-4.47, 2.58, 6.78], [-4.47, 0.0, 7.46], [-2.23, 1.29, 8.45], [-4.47, 0.0, 10.23], [-2.23, 1.29, 11.16], [-4.47, 2.58, 12.06], [-2.24, 1.29, 13.88], [-4.47, 2.58, 14.79], [-4.47, 0.0, 15.71], [-4.47, 2.58, 17.53], [-4.47, 0.0, 18.44], [-2.24, 1.29, 19.36], [-4.47, 0.0, 21.18], [-2.24, 1.29, 22.09], [-4.47, 2.58, 23.01], [-2.24, 1.29, 24.83], [-4.5, 2.59, 25.68], [-4.45, -0.01, 26.65], [-4.48, 2.56, 28.36], [-4.44, 0.08, 29.32], [-2.8, 1.98, 30.81], [-6.71, 6.45, 6.78], [-6.71, 3.87, 7.46], [-4.47, 5.16, 8.45], [-6.7, 3.87, 10.23], [-4.47, 5.16, 11.16], [-6.71, 6.45, 12.06], [-4.47, 5.16, 13.88], [-6.71, 6.45, 14.79], [-6.71, 3.87, 15.71], [-6.71, 6.45, 17.53], [-6.71, 3.87, 18.44], [-4.47, 5.16, 19.36], [-6.71, 3.87, 21.18], [-4.47, 5.16, 22.09], [-6.71, 6.45, 23.01], [-4.47, 5.16, 24.83], [-6.68, 6.43, 25.78], [-6.77, 3.84, 26.73], [-6.7, 6.39, 28.61], [-6.75, 3.79, 29.53], [-4.26, 4.94, 30.21], [-6.71, -1.29, 6.78], [-8.94, 7.74, 7.46], [-6.7, 9.03, 8.45], [-8.94, 7.74, 10.23], [-6.7, 9.03, 11.16], [-6.71, -1.29, 12.06], [-6.71, 9.03, 13.88], [-6.71, -1.29, 14.79], [-8.94, 7.74, 15.71], [-6.71, -1.29, 17.53], [-8.94, 7.74, 18.44], [-6.71, 9.03, 19.36], [-8.94, 7.74, 21.18], [-6.71, 9.03, 22.09], [-6.71, -1.29, 23.01], [-6.71, 9.03, 24.83], [-6.71, -1.29, 25.7], [-8.9, 7.73, 26.67], [-6.7, -1.31, 28.41], [-8.88, 7.69, 29.34], [-6.7, 9.18, 30.07], [-11.18, -1.29, 6.78], [-11.18, -3.87, 7.46], [-8.94, -2.58, 8.45], [-11.17, -3.87, 10.23], [-8.94, -2.58, 11.16], [-11.18, -1.29, 12.06], [-8.94, -2.58, 13.88], [-11.18, -1.29, 14.79], [0.0, 0.0, 15.71], [-11.18, -1.29, 17.53], [0.0, 0.0, 18.44], [-8.94, -2.58, 19.36], [0.0, 0.0, 21.18], [-8.94, -2.58, 22.09], [-11.18, -1.29, 23.01], [-8.94, -2.58, 24.83], [-11.17, -1.3, 25.71], [-11.15, -3.84, 26.71], [-11.23, -1.28, 28.58], [-11.08, -3.82, 29.45], [-8.8, -2.62, 30.12], [-2.23, 6.45, 6.78], [-2.23, 3.87, 7.46], [-11.17, 1.29, 8.45], [-2.23, 3.87, 10.23], [-11.17, 1.29, 11.16], [-2.24, 6.45, 12.06], [-11.18, 1.29, 13.88], [-2.24, 6.45, 14.79], [-2.24, 3.87, 15.71], [-2.24, 6.45, 17.53], [-2.24, 3.87, 18.44], [-11.18, 1.29, 19.36], [-2.24, 3.87, 21.18], [-11.18, 1.29, 22.09], [-2.24, 6.45, 23.01], [-11.18, 1.29, 24.83], [-2.27, 6.48, 25.7], [-2.23, 3.88, 26.53], [-2.26, 6.47, 28.39], [-2.23, 3.9, 29.12], [-11.84, 1.52, 30.72], [-4.47, 10.33, 6.78], [-4.47, 7.74, 7.46], [-2.23, 9.03, 8.45], [-4.47, 7.74, 10.23], [-2.23, 9.03, 11.16], [-4.47, 10.32, 12.06], [-2.24, 9.03, 13.88], [-4.47, 10.32, 14.79], [-4.47, 7.74, 15.71], [-4.47, 10.32, 17.53], [-4.47, 7.74, 18.44], [-2.24, 9.03, 19.36], [-4.47, 7.74, 21.18], [-2.24, 9.03, 22.09], [-4.47, 10.32, 23.01], [-2.24, 9.03, 24.83], [-4.45, 10.33, 25.76], [-4.51, 7.81, 26.77], [-4.4, 10.53, 28.62], [-4.42, 7.74, 29.69], [-2.01, 9.07, 30.16], [-3.89, 9.16, 43.31], [-10.21, 2.48, 43.62], [-2.94, 6.55, 43.31], [-12.11, 1.52, 41.72], [-5.62, 8.1, 41.59], [-1.98, 8.05, 41.64], [-3.87, 9.15, 39.77], [-10.52, 2.66, 39.79], [-2.85, 6.49, 39.75], [-12.14, 1.53, 37.96], [-5.56, 8.06, 37.96], [-1.99, 8.06, 37.96], [-3.88, 9.13, 36.15], [-10.46, 2.66, 36.08], [-2.81, 6.47, 36.16], [-12.0, 1.49, 34.14], [-5.64, 8.07, 34.38], [-1.99, 8.0, 34.28], [-3.99, 8.98, 32.55], [-10.04, 2.71, 32.27], [-2.82, 6.42, 32.53], [-11.04, -3.23, 43.31], [-8.42, 5.58, 43.62], [-12.33, 5.77, 43.31], [-10.33, 4.61, 41.72], [-1.6, -0.42, 41.59], [-11.36, 7.28, 41.64], [-11.03, -3.24, 39.77], [-8.73, 5.76, 39.79], [-12.24, 5.72, 39.75], [-10.35, 4.63, 37.96], [-1.54, -0.46, 37.96], [-11.38, 7.29, 37.96], [-11.07, -3.24, 36.14], [-8.7, 5.73, 36.16], [-12.26, 5.7, 36.15], [-10.3, 4.67, 34.22], [-1.55, -0.52, 34.29], [-11.48, 7.29, 34.27], [-11.15, -3.35, 32.35], [-8.31, 6.12, 32.41], [-12.37, 5.67, 32.65], [-5.67, 6.06, 43.31], [-0.82, 3.26, 43.62], [-4.73, 3.45, 43.31], [-2.73, 2.29, 41.72], [-7.41, 5.0, 41.59], [-3.76, 4.96, 41.64], [-5.66, 6.05, 39.77], [-1.13, 3.44, 39.79], [-4.64, 3.4, 39.75], [-2.75, 2.31, 37.96], [-7.35, 4.96, 37.96], [-3.78, 4.96, 37.96], [-5.63, 6.04, 36.16], [-1.07, 3.4, 36.07], [-4.6, 3.39, 36.15], [-2.67, 2.21, 34.17], [-7.38, 5.05, 34.34], [-3.67, 4.92, 34.3], [-5.55, 6.07, 32.63], [-0.77, 3.17, 32.3], [-4.58, 3.46, 32.58], [-9.25, -0.13, 43.31], [-6.63, 8.68, 43.62], [-8.3, -2.74, 43.31], [-8.54, 7.71, 41.72], [-10.99, -1.2, 41.59], [-7.34, -1.24, 41.64], [-9.24, -0.14, 39.77], [-6.95, 8.86, 39.79], [-8.22, -2.8, 39.75], [-8.57, 7.73, 37.96], [-10.92, -1.23, 37.96], [-7.35, -1.23, 37.96], [-9.27, -0.1, 36.14], [-6.92, 8.85, 36.18], [-8.3, -2.75, 36.2], [-8.68, 7.79, 34.45], [-10.82, -1.31, 34.25], [-7.42, -1.16, 34.27], [-9.22, -0.05, 32.32], [-7.01, 8.46, 32.49], [-8.36, -2.73, 32.71], [-7.46, 2.96, 43.31], [-2.61, 0.16, 43.62], [-6.52, 0.35, 43.31], [-4.51, -0.81, 41.72], [-9.2, 1.9, 41.59], [-5.55, 1.86, 41.64], [-7.45, 2.96, 39.77], [-2.92, 0.34, 39.79], [-6.43, 0.3, 39.75], [-4.54, -0.79, 37.96], [-9.14, 1.87, 37.96], [-5.56, 1.87, 37.96], [-7.44, 2.98, 36.14], [-2.89, 0.3, 36.1], [-6.45, 0.33, 36.15], [-4.58, -0.83, 34.28], [-9.06, 1.89, 34.26], [-5.54, 1.91, 34.28], [-7.36, 3.16, 32.48], [-2.79, -0.13, 32.31], [-6.47, 0.42, 32.67]], "relaxed_positions_A": [[-8.94, 2.58, 6.78], [-8.94, 0.0, 7.46], [-6.7, 1.29, 8.45], [-8.94, 0.0, 10.23], [-6.7, 1.29, 11.16], [-8.94, 2.58, 12.06], [-6.71, 1.29, 13.88], [-8.94, 2.58, 14.79], [-8.94, 0.0, 15.71], [-8.94, 2.58, 17.53], [-8.94, 0.0, 18.44], [-6.71, 1.29, 19.36], [-8.94, 0.0, 21.18], [-6.71, 1.29, 22.09], [-8.94, 2.58, 23.01], [-6.71, 1.29, 24.83], [-8.94, 2.56, 25.75], [-8.97, -0.02, 26.71], [-9.03, 2.5, 28.53], [-9.02, -0.01, 29.5], [-6.68, 1.15, 30.15], [-11.18, 6.45, 6.78], [-11.18, 3.87, 7.46], [-8.94, 5.16, 8.45], [-11.17, 3.87, 10.23], [-8.94, 5.16, 11.16], [-11.18, 6.45, 12.06], [-8.94, 5.16, 13.88], [-11.18, 6.45, 14.79], [-11.18, 3.87, 15.71], [-11.18, 6.45, 17.53], [-11.18, 3.87, 18.44], [-8.94, 5.16, 19.36], [-11.18, 3.87, 21.18], [-8.94, 5.16, 22.09], [-11.18, 6.45, 23.01], [-8.94, 5.16, 24.83], [-11.17, 6.46, 25.72], [-11.17, 3.86, 26.6], [-11.13, 6.46, 28.43], [-11.2, 3.81, 29.29], [-9.08, 5.06, 30.2], [-4.47, 2.58, 6.78], [-4.47, 0.0, 7.46], [-2.23, 1.29, 8.45], [-4.47, 0.0, 10.23], [-2.23, 1.29, 11.16], [-4.47, 2.58, 12.06], [-2.24, 1.29, 13.88], [-4.47, 2.58, 14.79], [-4.47, 0.0, 15.71], [-4.47, 2.58, 17.53], [-4.47, 0.0, 18.44], [-2.24, 1.29, 19.36], [-4.47, 0.0, 21.18], [-2.24, 1.29, 22.09], [-4.47, 2.58, 23.01], [-2.24, 1.29, 24.83], [-4.5, 2.59, 25.69], [-4.45, 0.0, 26.64], [-4.48, 2.57, 28.37], [-4.42, 0.09, 29.35], [-2.75, 1.96, 30.79], [-6.71, 6.45, 6.78], [-6.71, 3.87, 7.46], [-4.47, 5.16, 8.45], [-6.7, 3.87, 10.23], [-4.47, 5.16, 11.16], [-6.71, 6.45, 12.06], [-4.47, 5.16, 13.88], [-6.71, 6.45, 14.79], [-6.71, 3.87, 15.71], [-6.71, 6.45, 17.53], [-6.71, 3.87, 18.44], [-4.47, 5.16, 19.36], [-6.71, 3.87, 21.18], [-4.47, 5.16, 22.09], [-6.71, 6.45, 23.01], [-4.47, 5.16, 24.83], [-6.67, 6.44, 25.8], [-6.76, 3.85, 26.73], [-6.66, 6.4, 28.62], [-6.73, 3.8, 29.6], [-4.23, 5.0, 30.22], [-6.71, -1.29, 6.78], [-8.94, 7.74, 7.46], [-6.7, 9.03, 8.45], [-8.94, 7.74, 10.23], [-6.7, 9.03, 11.16], [-6.71, -1.29, 12.06], [-6.71, 9.03, 13.88], [-6.71, -1.29, 14.79], [-8.94, 7.74, 15.71], [-6.71, -1.29, 17.53], [-8.94, 7.74, 18.44], [-6.71, 9.03, 19.36], [-8.94, 7.74, 21.18], [-6.71, 9.03, 22.09], [-6.71, -1.29, 23.01], [-6.71, 9.03, 24.83], [-6.71, -1.29, 25.73], [-8.9, 7.73, 26.65], [-6.69, -1.29, 28.43], [-8.87, 7.7, 29.36], [-6.67, 9.16, 30.07], [-11.18, -1.29, 6.78], [-11.18, -3.87, 7.46], [-8.94, -2.58, 8.45], [-11.17, -3.87, 10.23], [-8.94, -2.58, 11.16], [-11.18, -1.29, 12.06], [-8.94, -2.58, 13.88], [-11.18, -1.29, 14.79], [0.0, 0.0, 15.71], [-11.18, -1.29, 17.53], [0.0, 0.0, 18.44], [-8.94, -2.58, 19.36], [0.0, 0.0, 21.18], [-8.94, -2.58, 22.09], [-11.18, -1.29, 23.01], [-8.94, -2.58, 24.83], [-11.16, -1.29, 25.73], [-11.15, -3.83, 26.72], [-11.23, -1.27, 28.54], [-11.13, -3.78, 29.51], [-8.82, -2.6, 30.13], [-2.23, 6.45, 6.78], [-2.23, 3.87, 7.46], [-11.17, 1.29, 8.45], [-2.23, 3.87, 10.23], [-11.17, 1.29, 11.16], [-2.24, 6.45, 12.06], [-11.18, 1.29, 13.88], [-2.24, 6.45, 14.79], [-2.24, 3.87, 15.71], [-2.24, 6.45, 17.53], [-2.24, 3.87, 18.44], [-11.18, 1.29, 19.36], [-2.24, 3.87, 21.18], [-11.18, 1.29, 22.09], [-2.24, 6.45, 23.01], [-11.18, 1.29, 24.83], [-2.26, 6.48, 25.7], [-2.23, 3.88, 26.51], [-2.24, 6.49, 28.39], [-2.24, 3.91, 29.12], [-11.78, 1.47, 30.68], [-4.47, 10.33, 6.78], [-4.47, 7.74, 7.46], [-2.23, 9.03, 8.45], [-4.47, 7.74, 10.23], [-2.23, 9.03, 11.16], [-4.47, 10.32, 12.06], [-2.24, 9.03, 13.88], [-4.47, 10.32, 14.79], [-4.47, 7.74, 15.71], [-4.47, 10.32, 17.53], [-4.47, 7.74, 18.44], [-2.24, 9.03, 19.36], [-4.47, 7.74, 21.18], [-2.24, 9.03, 22.09], [-4.47, 10.32, 23.01], [-2.24, 9.03, 24.83], [-4.44, 10.33, 25.78], [-4.49, 7.8, 26.75], [-4.41, 10.51, 28.6], [-4.4, 7.77, 29.7], [-2.03, 9.09, 30.18], [-3.91, 9.15, 43.37], [-10.23, 2.47, 43.68], [-2.96, 6.53, 43.37], [-12.13, 1.5, 41.77], [-5.64, 8.08, 41.64], [-2.0, 8.04, 41.7], [-3.89, 9.14, 39.83], [-10.54, 2.65, 39.85], [-2.87, 6.48, 39.81], [-12.16, 1.52, 38.02], [-5.58, 8.05, 38.02], [-2.01, 8.05, 38.02], [-3.92, 9.13, 36.18], [-10.44, 2.6, 36.14], [-2.85, 6.46, 36.19], [-12.03, 1.48, 34.19], [-5.69, 8.06, 34.37], [-2.01, 7.98, 34.33], [-4.0, 8.99, 32.58], [-10.11, 2.72, 32.31], [-2.87, 6.4, 32.59], [-11.06, -3.24, 43.37], [-8.44, 5.57, 43.68], [-12.35, 5.76, 43.37], [-10.35, 4.6, 41.77], [-1.62, -0.43, 41.64], [-11.38, 7.27, 41.7], [-11.05, -3.25, 39.83], [-8.75, 5.75, 39.85], [-12.26, 5.71, 39.81], [-10.37, 4.62, 38.02], [-1.56, -0.47, 38.02], [-11.4, 7.27, 38.02], [-11.1, -3.24, 36.18], [-8.69, 5.69, 36.21], [-12.28, 5.7, 36.18], [-10.32, 4.64, 34.3], [-1.57, -0.52, 34.31], [-11.46, 7.26, 34.31], [-11.14, -3.36, 32.38], [-8.44, 6.05, 32.46], [-12.36, 5.64, 32.68], [-5.69, 6.05, 43.37], [-0.84, 3.24, 43.68], [-4.75, 3.44, 43.37], [-2.75, 2.28, 41.77], [-7.43, 4.99, 41.64], [-3.78, 4.94, 41.7], [-5.68, 6.04, 39.83], [-1.15, 3.42, 39.85], [-4.66, 3.38, 39.81], [-2.77, 2.29, 38.02], [-7.37, 4.95, 38.02], [-3.8, 4.95, 38.02], [-5.68, 6.04, 36.2], [-1.04, 3.36, 36.11], [-4.63, 3.38, 36.18], [-2.68, 2.2, 34.2], [-7.42, 5.04, 34.35], [-3.72, 4.92, 34.35], [-5.61, 6.05, 32.61], [-0.8, 3.18, 32.34], [-4.6, 3.47, 32.61], [-9.27, -0.15, 43.37], [-6.65, 8.66, 43.68], [-8.32, -2.76, 43.37], [-8.56, 7.7, 41.77], [-11.01, -1.21, 41.64], [-7.36, -1.25, 41.7], [-9.26, -0.15, 39.83], [-6.97, 8.84, 39.85], [-8.24, -2.81, 39.81], [-8.59, 7.71, 38.02], [-10.94, -1.24, 38.02], [-7.37, -1.24, 38.02], [-9.29, -0.11, 36.18], [-6.89, 8.82, 36.22], [-8.31, -2.77, 36.22], [-8.66, 7.76, 34.5], [-10.83, -1.32, 34.28], [-7.41, -1.19, 34.31], [-9.24, -0.07, 32.38], [-7.05, 8.52, 32.5], [-8.33, -2.77, 32.72], [-7.48, 2.95, 43.37], [-2.63, 0.15, 43.68], [-6.54, 0.34, 43.37], [-4.53, -0.82, 41.77], [-9.22, 1.89, 41.64], [-5.57, 1.85, 41.7], [-7.47, 2.94, 39.83], [-2.94, 0.33, 39.85], [-6.45, 0.29, 39.81], [-4.56, -0.8, 38.02], [-9.16, 1.85, 38.02], [-5.58, 1.85, 38.02], [-7.48, 2.97, 36.18], [-2.85, 0.27, 36.16], [-6.46, 0.32, 36.18], [-4.57, -0.84, 34.34], [-9.09, 1.88, 34.29], [-5.54, 1.89, 34.31], [-7.4, 3.12, 32.53], [-2.84, -0.12, 32.34], [-6.46, 0.39, 32.68]], "largest_force_eV_per_A": 0.032}, "notes_on_the_results": {"warnings": ["The Fermi level has reached r²SCAN's own valence band, whose carriers hold it back, so the barriers are less sure. The edges are read just behind the relaxed atoms."]}, "run_times": ["structure search with the learned potential PET-MAD and D3 (273 atoms): 462 s on 16 vCPUs (AMD EPYC).", "r²SCAN+rVV10 potentials and edges of a bulk crystal in our DFT code (3 atoms): 5 s on 16 vCPUs (AMD EPYC).", "HSE06 band edges of a bulk crystal in our DFT code (3 atoms): 7 s on 16 vCPUs (AMD EPYC).", "r²SCAN+rVV10 relaxation of a slab in our DFT code, 3 runs (105 to 273 atoms): 92 to 1,107 s each on 16 vCPUs (AMD EPYC, Intel Xeon).", "r²SCAN+rVV10 single point of a slab in our DFT code (273 atoms): 357 s on 60 vCPUs (Intel Xeon).", "r²SCAN+rVV10 single point of a slab in our DFT code, 2 runs (105 to 168 atoms): 60 to 339 s each on 16 vCPUs (AMD EPYC, Intel Xeon)."]}